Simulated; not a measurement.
{"formula": "AlCrSe3", "space_group": "Pnma", "property": "a calculation that gave no result", "of": {"calculation": "magnetocrystalline anisotropy", "settings": {"functional": "r2SCAN", "self-consistent": false}}, "method": {"name": "magnetocrystalline anisotropy, for the crystal as relaxed in r²SCAN", "program": "dft"}, "notes": ["The remaining notes are on the crystal's structure and ground state.", "r²SCAN can choose the wrong magnetic order, or give one to a crystal that really has none."], "caution": "The crystal's structure or ground state is in some doubt; see the notes after the results.", "structure": {"cell": {"a": 10.248, "b": 3.756, "c": 12.445}, "sites": [["Al", "4c", 0.2324, 0.25, 0.2072], ["Cr", "4c", 0.4038, 0.25, 0.8897], ["Se", "4c", 0.2656, 0.25, 0.3947], ["Se", "4c", 0.4077, 0.25, 0.6802], ["Se", "4c", 0.4252, 0.25, 0.0961]], "relaxed_in": "r²SCAN", "starting_structure": "a guess, made by putting other elements into another crystal's structure, and relaxing or resizing it with learned potentials"}, "ground_state": {"method": "r²SCAN", "program": "dft", "energy_above_hull_meV_per_atom": 0, "magnetic_order": "ferromagnetic", "kind_of_order_is_decided_in_this_method": false}, "notes_on_the_results": {"notes": ["The anisotropy is not settled, since the spins' response to spin–orbit coupling comes out unstable. An unstable response may be the method's fault, or the calculated collinear order may be no minimum.", "The remaining notes are on the crystal's structure and ground state.", "The magnetic order is undecided, since the lowest states are too close to rank with confidence.", "Without a U, the gap in r²SCAN of a compound with moments on an open d shell can be several times too narrow."]}, "run_times": {"this_calculation": ["r²SCAN single point with force-theorem magnetic anisotropy, stopped by an error, 3 runs (20 atoms, 24 k-points, spin-polarised): 65 s to 2.2 min each on 16 vCPUs (AMD EPYC), summing to 4.5 min."]}}